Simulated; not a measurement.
{"material": "Fd-3m Bi₂Ir₂O₇(100) on P2₁/c La₂SiO₅(100)", "family": "metals on semiconductors and insulators", "design": {"substrate": "La2SiO5", "film": "Bi2Ir2O7", "fit": 1}, "method": "One abrupt interface between two stoichiometric slabs in vacuum, at 0 K, with the film strained to the substrate. Indices are on the axes of each space group's standard setting. Each crystal was relaxed beforehand in r²SCAN+rVV10 in VASP. The learned potential PET-MAD ranked its faces and endings, and with D3 chose the arrangement, and but for magnetic metals and some other magnets set the film's thinning and inner displacements and each slab's far face, which DFT holds as they are. r²SCAN+rVV10 in our DFT code (PAW, 480 eV, dipole correction) relaxed up to 6 Å on each side of the interface, and the same atoms of each slab alone, for up to three pairs of endings. The values are those of the pair with the highest work of separation less the cost of its two cuts, which is the potential's less what the bare slabs gain in DFT. Band edges are those of the unstrained bulk crystals in HSE06, plus any spin–orbit shift from r²SCAN in VASP, lined up by the atoms' potentials in each slab's middle, and followed to the interface along any field there.", "check_against_measurements": {"summary": "The barriers were compared with published measurements on 249 pairs, whatever face was measured and with a pair's two barriers related by its measured gap, and were 0.45 eV off for electrons and 0.53 for holes (root mean square), with the largest misses on wide gaps. Their differences between two substrates under one metal beat predicting none, though for electrons only narrowly without the gaps of over 5 eV, but those between two metals on one substrate didn't: they were 0.44 eV off against 0.38, though 70% of those measured at 0.2 eV or more had the right sign. The works were compared with those of 62 pairs, mostly from liquid drops on ceramics or glass and then raised by 28% (the median by which the solid metals' calculated surface energies exceed their liquids' measured surface tensions), and were 0.76 J/m² too high on average, most of all on nitrides, SiC and diamond, and their differences were worse than predicting none (1.04 against 0.54 J/m²). The dipole is unchecked. Where two metals' barriers were calculated to differ by 0.65 eV or more, the measured difference was typically a third of that, so a ranking of metals is the calculation's, and may not hold in real contacts. The 25 electron barriers that were calculated at 0.6 eV or less, with 1.5 eV or more for holes, were 0.5 eV too low on average. About a fifth of the library was added after this comparison: most of its magnets, ordered alloys and semimetals, every crystal of over 24 atoms, and those with Pr, Nd or a noble gas. Eleven electron barriers with those metals, seven of them Cr's, were then 0.77 eV off, or 0.43 without Cr on BN, which was 2.2 eV too low. Three more were stopped unfinished.", "properties": {"electron barrier": {"bar": "missed, with an error in a change of substrate of 0.63 eV, against a bar of 0.40 and 1.31 for predicting no change", "least_change_taken_as_resolved": "0.65 eV"}, "hole barrier": {"bar": "missed, with an error in a change of substrate of 0.80 eV, against a bar of 0.40 and 1.71 for predicting no change", "least_change_taken_as_resolved": "0.8 eV"}}, "failed": {"a barrier's change between two metals on one substrate": "an error of 0.44 eV, against a bar of 0.40 and 0.38 for predicting no change", "work of separation": "an error in a change of 1.04 J/m², against a bar of 0.45 and 0.54 for predicting no change"}}, "known_limit": "Against measurements of liquid metals on crystals with a gap, this method's works of separation did worse than predicting no change. They are those of ideal, clean faces, and can be many times the measured ones, above all on diamond, SiC and nitrides.", "warnings": ["Only those faces of La₂SiO₅ that have small cells were tried, so it may have one of lower energy.", "Nothing tests how far the two crystals would react in time, or whether this interface could be grown. Other faces, endings or oxygen contents can give very different values."], "substrate": {"formula": "La2SiO5", "space_group": "P2_1/c", "lattice_lengths_A": [9.279, 7.502, 7.012], "face": "(100)", "cells_in_the_ending": 1, "outer_planes_before_relaxing": "La₂O₂, O₂ at 0.4 Å, Si₂O₂ at 1.0 Å, O₄ at 2.6 Å", "on_the_relaxed_bare_face": "each element's outermost atom lies at a depth of 0.0 Å for O, 0.1 Å for La and 0.6 Å for Si", "hse06_gap_eV": 6.24, "r2scan_rvv10_gap_without_spin_orbit_coupling_eV": 5.07, "spin_orbit_coupling_included": true, "bare_ionisation_energy_eV": 6.04, "bare_electron_affinity_eV": -0.2}, "film": {"formula": "Bi2Ir2O7", "space_group": "Fd-3m", "lattice_lengths_A": [10.308, 10.308, 10.308], "face": "(100)", "cells_in_the_ending": 1, "outer_planes_before_relaxing": "BiIr, O at 0.8 Å, O₅ at 1.3 Å, O at 1.7 Å (the cut goes through a plane of Bi₂Ir₂, and leaves it partly filled, with BiIr)", "on_the_relaxed_bare_face": "each element's outermost atom lies at a depth of 0.0 Å for Bi, 0.4 Å for Ir and 0.6 Å for O", "note": "The lattice lengths are the unstrained crystal's, and the bare levels the strained film's.", "bare_work_function_eV": 4.36}, "fit": "1 cell of Bi₂Ir₂O₇(100) on 1 of La₂SiO₅(100), with [01-1] along [001], in 52.6 Å² and 151 atoms; the film is strained by +2.9% and −3.8% in the plane and +0.6% along its normal", "values": {"electron_barrier_eV": 3.31, "hole_barrier_eV": 2.94, "work_of_separation_J_per_m2": 1.32, "shortest_distance_across_A": 2.18, "interface_dipole_eV": 1.25}, "standard_errors": {}, "definitions": {"electron_barrier_eV": "The substrate's conduction edge less the Fermi level.", "hole_barrier_eV": "The Fermi level less the substrate's valence edge.", "work_of_separation_J_per_m2": "The energy to part the interface into two relaxed slabs, with the film still strained.", "shortest_distance_across_A": "The shortest distance between an atom of the substrate and one of the film.", "interface_dipole_eV": "How far joining raises the film's levels against the substrate's, from where a common vacuum level puts them."}, "search": ["the learned potential PET-MAD, with D3's dispersion, relaxed 32 placings, and has a work of separation of 1.49 J/m² for this one", "La₂SiO₅ ends, before relaxing and in one cell of its face, in La₂O₂, O₂ at 0.4 Å, Si₂O₂ at 1.0 Å, O₄ at 2.6 Å", "Bi₂Ir₂O₇ ends, before relaxing and in one cell of its face, in BiIr, O at 0.8 Å, O₅ at 1.3 Å, O at 1.7 Å (the cut goes through a plane of Bi₂Ir₂, and leaves it partly filled, with BiIr)"], "other_endings": [], "bonding": "shortest distance across 2.18 Å (Ir–O, the film's atom first); contacts within 1.17 times their covalent radii and 0.7 Å of both atoms' shortest: Ir–O 5.7 per nm² at 2.18–2.34 Å, Ir–Si 1.9 per nm² at 2.39 Å, O–La 5.7 per nm² at 2.42–3.05 Å, Bi–Si 1.9 per nm² at 2.85 Å", "structure": {"cell_A": [[7.012, 0.0, 0.0], [0.0, 7.502, 0.0], [0.0, 0.0, 51.84]], "symbols": "O O La La O O Si Si O O O O O O La La La La O O O O O O Si Si O O La La O O O O La La O O Si Si O O O O O O La La La La O O O O O O Si Si O O La La O O O O La La O O Si Si O O O O O O La La La La O O O O O O Si Si O O La La O O Bi Ir O O O O O O O Bi Bi Ir Ir O O O O O O O Bi Bi Ir Ir O O O O O O O Bi Bi Ir Ir O O O O O O O Bi Bi Ir Ir O O O O O O O Bi Ir", "substrate_atoms": 96, "positions_from_the_learned_potential_A": [[3.19, 2.06, 6.77], [6.69, 1.68, 6.78], [3.08, 4.42, 6.75], [6.58, 6.83, 6.75], [5.38, 4.18, 6.73], [1.88, 7.06, 6.73], [3.0, 0.57, 7.36], [6.5, 3.17, 7.37], [0.81, 4.18, 7.4], [4.32, 7.07, 7.4], [2.75, 0.82, 9.0], [6.26, 2.93, 9.01], [3.13, 4.63, 9.0], [6.64, 6.61, 9.0], [0.79, 4.69, 9.88], [4.3, 6.56, 9.88], [4.02, 2.74, 10.13], [0.52, 1.01, 10.13], [1.76, 2.82, 11.01], [5.26, 0.93, 11.01], [2.02, 6.49, 11.08], [5.53, 4.76, 11.08], [4.12, 3.22, 12.59], [0.61, 0.53, 12.59], [1.83, 6.92, 12.65], [5.33, 4.34, 12.65], [6.6, 3.47, 13.22], [3.09, 0.28, 13.22], [1.92, 2.6, 13.44], [5.43, 1.15, 13.44], [1.59, 5.65, 13.6], [5.09, 5.61, 13.6], [0.29, 1.86, 15.23], [3.79, 1.89, 15.23], [6.96, 4.91, 15.39], [3.46, 6.35, 15.39], [2.29, 4.03, 15.61], [5.79, 7.22, 15.61], [0.05, 0.58, 16.19], [3.55, 3.17, 16.19], [4.77, 4.28, 16.24], [1.26, 6.97, 16.24], [6.86, 0.99, 17.76], [3.36, 2.76, 17.76], [0.12, 4.7, 17.82], [3.62, 6.55, 17.82], [4.86, 4.69, 18.71], [1.36, 6.57, 18.71], [1.06, 2.82, 18.91], [4.57, 0.94, 18.91], [5.81, 2.8, 19.81], [2.3, 0.95, 19.81], [6.07, 6.51, 19.86], [2.57, 4.74, 19.86], [1.16, 3.22, 21.39], [4.66, 0.53, 21.39], [5.88, 6.92, 21.44], [2.37, 4.34, 21.44], [3.64, 3.47, 22.02], [0.13, 0.28, 22.02], [5.97, 2.6, 22.23], [2.47, 1.15, 22.23], [5.64, 5.65, 22.39], [2.13, 5.61, 22.39], [4.34, 1.86, 24.03], [0.83, 1.89, 24.03], [4.0, 4.91, 24.18], [0.5, 6.35, 24.18], [6.34, 4.03, 24.4], [2.83, 7.22, 24.4], [4.1, 0.58, 24.98], [0.59, 3.17, 24.98], [1.8, 4.28, 25.03], [5.31, 6.97, 25.03], [3.93, 1.04, 26.53], [0.37, 2.77, 26.55], [4.2, 4.61, 26.62], [0.64, 6.5, 26.59], [1.94, 4.67, 27.54], [5.42, 6.52, 27.47], [5.08, 2.72, 27.82], [1.53, 0.95, 27.72], [2.83, 2.72, 28.65], [6.32, 0.86, 28.65], [3.1, 6.68, 28.29], [6.64, 4.66, 28.72], [5.14, 3.31, 30.45], [1.67, 0.24, 30.19], [2.95, 6.74, 29.91], [6.51, 4.24, 30.27], [0.59, 3.14, 30.83], [4.24, 7.48, 30.55], [2.89, 2.91, 31.08], [6.44, 0.36, 31.24], [2.67, 5.2, 30.32], [6.45, 5.47, 31.33], [0.51, 1.61, 45.11], [4.72, 5.36, 44.89], [2.9, 5.37, 44.48], [2.48, 1.61, 44.45], [4.92, 3.7, 44.1], [0.65, 7.1, 44.07], [0.64, 3.63, 44.07], [4.92, 7.02, 44.1], [6.28, 1.61, 43.35], [2.63, 3.45, 43.05], [2.63, 7.27, 43.05], [6.23, 7.27, 42.67], [6.23, 3.46, 42.67], [6.19, 5.36, 41.95], [2.65, 5.36, 41.72], [0.67, 3.17, 41.4], [4.81, 0.05, 41.36], [4.8, 3.18, 41.36], [0.67, 0.06, 41.4], [2.71, 1.62, 41.02], [4.43, 5.36, 40.26], [1.0, 5.37, 40.2], [0.97, 1.61, 40.16], [4.44, 1.62, 40.16], [6.2, 1.62, 39.29], [6.19, 5.37, 38.79], [1.25, 0.07, 38.91], [4.13, 3.17, 38.91], [4.14, 0.07, 38.91], [1.26, 3.15, 38.91], [2.69, 5.36, 38.4], [6.18, 7.26, 37.57], [6.2, 3.47, 37.57], [2.7, 3.48, 37.6], [2.69, 7.25, 37.61], [2.7, 1.61, 36.84], [6.19, 1.59, 36.07], [4.14, 6.89, 36.33], [1.22, 3.84, 36.32], [1.26, 6.91, 36.3], [4.18, 3.82, 36.3], [6.2, 5.42, 35.94], [0.99, 1.6, 34.8], [4.41, 1.66, 34.76], [4.46, 5.37, 35.08], [0.93, 5.38, 35.08], [2.69, 5.28, 34.33], [2.68, 1.45, 32.95], [4.75, 3.9, 33.71], [0.75, 6.95, 33.77], [0.61, 3.85, 33.83], [4.65, 6.94, 33.81], [6.18, 1.76, 33.23], [2.74, 6.78, 32.73], [6.25, 3.6, 32.53]], "relaxed_positions_A": [[3.19, 2.06, 6.77], [6.69, 1.68, 6.78], [3.08, 4.42, 6.75], [6.58, 6.83, 6.75], [5.38, 4.18, 6.73], [1.88, 7.06, 6.73], [3.0, 0.57, 7.36], [6.5, 3.17, 7.37], [0.81, 4.18, 7.4], [4.32, 7.07, 7.4], [2.75, 0.82, 9.0], [6.26, 2.93, 9.01], [3.13, 4.63, 9.0], [6.64, 6.61, 9.0], [0.79, 4.69, 9.88], [4.3, 6.56, 9.88], [4.02, 2.74, 10.13], [0.52, 1.01, 10.13], [1.76, 2.82, 11.01], [5.26, 0.93, 11.01], [2.02, 6.49, 11.08], [5.53, 4.76, 11.08], [4.12, 3.22, 12.59], [0.61, 0.53, 12.59], [1.83, 6.92, 12.65], [5.33, 4.34, 12.65], [6.6, 3.47, 13.22], [3.09, 0.28, 13.22], [1.92, 2.6, 13.44], [5.43, 1.15, 13.44], [1.59, 5.65, 13.6], [5.09, 5.61, 13.6], [0.29, 1.86, 15.23], [3.79, 1.89, 15.23], [6.96, 4.91, 15.39], [3.46, 6.35, 15.39], [2.29, 4.03, 15.61], [5.79, 7.22, 15.61], [0.05, 0.58, 16.19], [3.55, 3.17, 16.19], [4.77, 4.28, 16.24], [1.26, 6.97, 16.24], [6.86, 0.99, 17.76], [3.36, 2.76, 17.76], [0.12, 4.7, 17.82], [3.62, 6.55, 17.82], [4.86, 4.69, 18.71], [1.36, 6.57, 18.71], [1.06, 2.82, 18.91], [4.57, 0.94, 18.91], [5.81, 2.8, 19.81], [2.3, 0.95, 19.81], [6.07, 6.51, 19.86], [2.57, 4.74, 19.86], [1.16, 3.22, 21.39], [4.66, 0.53, 21.39], [5.88, 6.92, 21.44], [2.37, 4.34, 21.44], [3.64, 3.47, 22.02], [0.13, 0.28, 22.02], [5.97, 2.6, 22.23], [2.47, 1.15, 22.23], [5.64, 5.65, 22.39], [2.13, 5.61, 22.39], [4.34, 1.86, 24.03], [0.83, 1.89, 24.03], [4.0, 4.91, 24.18], [0.5, 6.35, 24.18], [6.34, 4.03, 24.4], [2.83, 7.22, 24.4], [4.1, 0.58, 24.98], [0.59, 3.17, 24.98], [1.8, 4.28, 25.03], [5.31, 6.97, 25.03], [3.94, 1.04, 26.54], [0.37, 2.76, 26.56], [4.2, 4.6, 26.65], [0.65, 6.52, 26.62], [1.95, 4.68, 27.52], [5.42, 6.52, 27.46], [5.09, 2.72, 27.83], [1.54, 0.95, 27.73], [2.84, 2.73, 28.66], [6.33, 0.85, 28.69], [3.1, 6.67, 28.34], [6.65, 4.67, 28.73], [5.16, 3.33, 30.5], [1.67, 0.26, 30.22], [2.94, 6.74, 29.96], [6.52, 4.27, 30.28], [0.57, 3.18, 30.93], [4.23, 7.5, 30.61], [2.89, 2.89, 31.06], [6.43, 0.38, 31.24], [2.66, 5.21, 30.39], [6.43, 5.47, 31.38], [0.48, 1.64, 45.17], [4.69, 5.39, 44.95], [2.87, 5.4, 44.54], [2.45, 1.64, 44.5], [4.89, 3.73, 44.16], [0.62, 7.13, 44.13], [0.62, 3.65, 44.13], [4.89, 7.05, 44.16], [6.25, 1.64, 43.41], [2.6, 3.48, 43.1], [2.61, 7.3, 43.11], [6.21, 7.29, 42.73], [6.21, 3.49, 42.73], [6.16, 5.39, 42.0], [2.62, 5.39, 41.77], [0.64, 3.19, 41.46], [4.78, 0.08, 41.41], [4.78, 3.21, 41.41], [0.64, 0.09, 41.46], [2.68, 1.65, 41.08], [4.4, 5.39, 40.32], [0.97, 5.39, 40.25], [0.94, 1.64, 40.21], [4.42, 1.64, 40.22], [6.17, 1.65, 39.35], [6.16, 5.39, 38.85], [1.22, 0.09, 38.96], [4.1, 3.19, 38.97], [4.11, 0.1, 38.96], [1.23, 3.18, 38.97], [2.66, 5.39, 38.45], [6.15, 7.29, 37.61], [6.17, 3.49, 37.62], [2.67, 3.5, 37.67], [2.67, 7.28, 37.68], [2.67, 1.63, 36.93], [6.17, 1.61, 36.16], [4.11, 6.89, 36.42], [1.19, 3.86, 36.41], [1.23, 6.92, 36.39], [4.14, 3.84, 36.38], [6.16, 5.44, 36.0], [0.95, 1.64, 34.82], [4.39, 1.7, 34.78], [4.42, 5.39, 35.17], [0.89, 5.4, 35.18], [2.65, 5.27, 34.39], [2.68, 1.49, 33.02], [4.74, 3.9, 33.83], [0.74, 6.99, 33.85], [0.52, 3.85, 33.96], [4.59, 6.97, 33.88], [6.16, 1.77, 33.29], [2.71, 6.78, 32.8], [6.22, 3.63, 32.57]], "largest_force_eV_per_A": 0.112}, "run_times": ["structure search with the learned potential PET-MAD and D3 (151 atoms): 685 s on 16 vCPUs (AMD EPYC).", "r²SCAN+rVV10 potentials and edges of a bulk crystal in our DFT code (32 atoms): 19 s on 16 vCPUs (Intel Xeon).", "HSE06 band edges of a bulk crystal in our DFT code (32 atoms): 12 s on 60 vCPUs (AMD EPYC).", "r²SCAN+rVV10 relaxation of a slab in our DFT code, 3 runs (55 to 151 atoms): 60 to 369 s each on 16 vCPUs (AMD EPYC).", "r²SCAN+rVV10 single point of a slab in our DFT code, 3 runs (55 to 151 atoms): 44 to 349 s each on 16 vCPUs (AMD EPYC)."]}